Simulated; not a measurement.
{"formula": "Fr3(B12H12)Br", "space_group": "R-3m", "property": "orbital make-up of the electronic states", "method": {"name": "r²SCAN, with Löwdin's projections of the states", "program": "our DFT code", "known_error": "In our tests on 61 crystals, our DFT code and VASP agreed within 0.05 eV on a centre and 1 point on a share nine times in ten, but another choice of orbitals often changes a share by 10 to 60% of itself, and typically moves a centre by 0.1 eV, or by 0.3 for an early metal's d and 0.7 for a metal's p."}, "notes": ["Our DFT code projects the states on free atoms' orbitals, made orthogonal by Löwdin's method, and our own script averages over energy, so counts and shares are approximate.", "A shell's centre is the mean energy of the middle 80% of its filled states, over all its element's atoms, and its marks are the means around their 10% and 90% points. Its count includes its share of the bonds, so a formally empty shell has one too.", "Energies are from the valence-band top, and states are counted down to −12 eV, or −17 for B 2p and Br 4p. A shell may have gaps between its marks, so its centre is a mean and needn't be a level. Weight in a distant band can pull a mark far out, and the centre too.", "The shares of the highest filled and the lowest empty state are means over any states that are degenerate with them. Those within 0.3 eV can differ, since a flatter band nearby can outweigh that state.", "These states are calculated without spin–orbit coupling, which would split Br 4p.", "The remaining notes are on the crystal's structure and ground state.", "Nearly all the compounds of Fr from which the hull is built are copies of like elements' compounds, so a missing competing phase is likelier than usual.", "The gap in r²SCAN is typically 20 to 30% too narrow, by our tests.", "With spin–orbit coupling a gap in r²SCAN is usually too narrow, so it needn't be nearer the real one than the gap without."], "caution": "Some of these results are doubtful; see the notes after them.", "structure": {"cell": {"a": 10.648, "c": 12.07}, "sites": [["Fr", "9d", 0.5, 0, 0.5], ["B", "18h", 0.0556, 0.9444, 0.3887], ["B", "18h", 0.0899, 0.9101, 0.5264], ["H", "18h", 0.0954, 0.9046, 0.3105], ["H", "18h", 0.1538, 0.8462, 0.5458], ["Br", "3a", 0, 0, 0]], "relaxed_in": "r²SCAN", "starting_structure": "a guess, made by putting other elements into another crystal's structure, with its cell estimated from like compounds, by learned potentials and a fit to DFT's volumes"}, "values": {"filled_shells": {"B 2p": {"electrons_per_atom": 2.4, "centre_eV": null, "lower_mark_eV": null, "upper_mark_eV": -0.7}, "H 1s": {"electrons_per_atom": 1.0, "centre_eV": -3.0, "lower_mark_eV": -6.3, "upper_mark_eV": -0.9}, "Br 4p": {"electrons_per_atom": 5.8, "centre_eV": -0.26, "lower_mark_eV": -0.6, "upper_mark_eV": 0.0}}, "shares_within_0.3_eV_of_the_valence_band_top_percent": {"Br 4p": 92, "B 2p": 2, "H 1s": 1, "the rest": 5}, "shares_within_0.3_eV_of_the_conduction_band_bottom_percent": {"H 1s": 8, "B 2p": 7, "the rest": 85}, "shares_of_the_highest_filled_state_percent": {"Br 4p": 92, "B 2p": 2, "H 1s": 1, "the rest": 5}, "shares_of_the_lowest_empty_state_percent": {"H 1s": 8, "B 2p": 7, "the rest": 86}}, "ground_state": {"method": "r²SCAN", "program": "our DFT code", "energy_above_hull_meV_per_atom": 0, "magnetic_order": "none"}, "notes_on_the_results": {"notes": ["Part of B 2p lies far down, among the s bands, which pull its lower mark down to −8.3 eV, and can pull its centre too, which comes out at −2.78 eV, so neither is given as a value.", "The rest of the states lies in shells that aren't named, such as most elements' outer s, or in no orbital, as between the atoms. At the conduction-band bottom it is so large that the named shells are a poor description. Most metals' empty p shells aren't projected on, so their neighbours' counts and shares take in part of that weight."]}, "run_times": {"this_property": ["Our DFT code, r²SCAN single point with density of states (28 atoms, 4×4×4 k-mesh, 8×8×8 k-mesh for the density of states): 32 s on 16 vCPUs (Intel Xeon)."]}}